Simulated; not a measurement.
{"material": "Fm-3m CaF₂(110) on F-43m ZnS(110)", "family": "junctions of semiconductors and insulators", "design": {"substrate": "ZnS", "film": "CaF2", "fit": 1}, "method": "One abrupt interface between two stoichiometric slabs in vacuum, at 0 K, with the film strained to the substrate. Indices are on the axes of each space group's standard setting. Each crystal was relaxed beforehand in r²SCAN+rVV10 in VASP. The learned potential PET-MAD ranked its faces and endings, and with D3 chose the arrangement, and but for magnetic metals and some other magnets set the film's thinning and inner displacements and each slab's far face, which DFT holds as they are. r²SCAN+rVV10 in our DFT code (PAW, 480 eV, dipole correction) relaxed up to 6 Å on each side of the interface, and the same atoms of each slab alone, for up to three pairs of endings. The values are those of the pair with the highest work of separation less the cost of its two cuts, which is the potential's less what the bare slabs gain in DFT. Band edges are those of the unstrained bulk crystals in HSE06, plus any spin–orbit shift from r²SCAN in VASP, lined up by the atoms' potentials in each slab's middle, and followed to the interface along any field there.", "check_against_measurements": {"summary": "The valence offsets were compared with published measurements on 103 pairs, whatever face was measured, and the conduction offsets on 40, many of them derived from measured gaps. They were 0.91 and 0.93 eV off (root mean square). Half of the valence offsets were within 0.38 eV, but 19 missed by over 1 eV, and the worst by 3.9 eV. Sorted afterwards, those with a face that is said to be made neutral by a partly filled plane, or with a warning of a field, did no better than predicting no change, and those with a gap of over 6 eV were about 1.2 eV off. The work and the dipole are unchecked. About a fifth of the library was added after this comparison: most of its magnets, ordered alloys and semimetals, every crystal of over 24 atoms, and those with Pr, Nd or a noble gas.", "properties": {"valence offset": {"bar": "missed, with a mean error in a change of 0.92 eV, against a bar of 0.35 and 1.76 for predicting no change", "least_change_taken_as_resolved": "0.95 eV"}, "conduction offset": {"bar": "missed, with a mean error in a change of 0.70 eV, against a bar of 0.35 and 1.42 for predicting no change", "least_change_taken_as_resolved": "0.95 eV"}}}, "known_limit": "Our DFT code often warns that a k-mesh, which is shifted off Γ, lacks the crystal's symmetry. For 107 bulk crystals with that warning, the HSE06 gaps were within 0.1 eV of VASP's. Its effect on the slabs is untested.", "warnings": ["Nothing tests how far the two crystals would react in time, or whether this interface could be grown. Other faces, endings or oxygen contents can give very different values."], "substrate": {"formula": "ZnS", "space_group": "F-43m", "lattice_lengths_A": [5.37, 5.37, 5.37], "face": "(110)", "cells_in_the_ending": 1, "outer_planes_before_relaxing": "ZnS, ZnS at 1.9 Å", "on_the_relaxed_bare_face": "each element's outermost atom lies at a depth of 0.0 Å for S and 0.6 Å for Zn", "hse06_gap_eV": 3.4, "r2scan_rvv10_gap_without_spin_orbit_coupling_eV": 2.7, "spin_orbit_coupling_included": true, "bare_ionisation_energy_eV": 6.79, "bare_electron_affinity_eV": 3.39}, "film": {"formula": "CaF2", "space_group": "Fm-3m", "lattice_lengths_A": [5.427, 5.427, 5.427], "face": "(110)", "cells_in_the_ending": 1, "outer_planes_before_relaxing": "CaF₂, CaF₂ at 1.9 Å", "on_the_relaxed_bare_face": "each element's outermost atom lies at a depth of 0.0 Å for F and 0.2 Å for Ca", "note": "The lattice lengths are the unstrained crystal's, and the bare levels the strained film's.", "hse06_gap_eV": 9.49, "r2scan_rvv10_gap_without_spin_orbit_coupling_eV": 7.94, "spin_orbit_coupling_included": false, "bare_ionisation_energy_eV": 8.78, "bare_electron_affinity_eV": -0.72}, "fit": "1 cell of CaF₂(110) on 1 of ZnS(110), with [1-10] along [1-10], in 20.4 Å² and 50 atoms; the film is strained by −1.0% and −1.0% in the plane and +1.0% along its normal", "values": {"valence_offset_eV": -4.32, "conduction_offset_eV": 1.77, "work_of_separation_J_per_m2": 0.79, "shortest_distance_across_A": 2.08, "interface_dipole_eV": -2.34, "alignment": "straddling (type I), with the lower conduction edge in ZnS and the higher valence edge in ZnS"}, "standard_errors": {}, "definitions": {"valence_offset_eV": "The film's valence edge less the substrate's.", "conduction_offset_eV": "The film's conduction edge less the substrate's.", "work_of_separation_J_per_m2": "The energy to part the interface into two relaxed slabs, with the film still strained.", "shortest_distance_across_A": "The shortest distance between an atom of the substrate and one of the film.", "interface_dipole_eV": "How far joining raises the film's levels against the substrate's, from where a common vacuum level puts them."}, "search": ["the learned potential PET-MAD, with D3's dispersion, relaxed 32 placings, and has a work of separation of 0.89 J/m² for this one", "ZnS ends, before relaxing and in one cell of its face, in ZnS, ZnS at 1.9 Å", "CaF₂ ends, before relaxing and in one cell of its face, in CaF₂, CaF₂ at 1.9 Å"], "other_endings": [], "bonding": "shortest distance across 2.08 Å (F–Zn, the film's atom first); contacts within 1.17 times their covalent radii and 0.7 Å of both atoms' shortest: F–Zn 4.9 per nm² at 2.08 Å, Ca–S 4.9 per nm² at 2.82 Å", "structure": {"cell_A": [[3.798, 0.0, 0.0], [0.0, 5.37, 0.0], [0.0, 0.0, 50.4]], "symbols": "Zn S Zn S Zn S Zn S Zn S Zn S Zn S Zn S Zn S Zn S Ca F F Ca F F Ca F F Ca F F Ca F F Ca F F Ca F F Ca F F Ca F F Ca F F", "substrate_atoms": 20, "positions_from_the_learned_potential_A": [[1.9, 3.07, 7.3], [3.8, 4.12, 6.74], [0.0, 5.37, 8.68], [1.9, 1.34, 8.78], [1.9, 2.7, 10.68], [0.0, 4.05, 10.64], [3.8, 5.37, 12.55], [1.9, 1.34, 12.55], [1.9, 2.69, 14.45], [3.8, 4.03, 14.45], [0.0, 0.0, 16.35], [1.9, 1.34, 16.35], [1.9, 2.69, 18.25], [0.0, 4.03, 18.25], [3.8, 5.36, 20.18], [1.9, 1.33, 20.12], [1.9, 2.67, 22.03], [3.8, 4.02, 22.07], [3.8, 0.15, 23.86], [1.9, 1.38, 23.92], [0.0, 0.51, 43.48], [1.9, 4.59, 43.66], [1.9, 1.8, 43.66], [1.9, 3.19, 41.78], [0.0, 1.85, 41.68], [0.0, 4.54, 41.68], [0.0, 0.51, 39.74], [1.9, 4.53, 39.78], [1.9, 1.86, 39.77], [1.9, 3.2, 37.83], [0.0, 1.84, 37.83], [0.0, 4.55, 37.83], [0.0, 0.51, 35.89], [1.9, 4.53, 35.89], [1.9, 1.86, 35.89], [1.9, 3.2, 33.95], [0.0, 1.84, 33.95], [0.0, 4.55, 33.95], [0.0, 0.51, 32.01], [1.9, 4.53, 32.01], [1.9, 1.86, 32.01], [1.9, 3.19, 30.1], [0.0, 1.85, 30.09], [0.0, 4.54, 30.01], [0.0, 0.54, 28.14], [1.9, 4.54, 27.96], [1.9, 1.85, 28.22], [1.9, 3.09, 26.18], [0.0, 1.92, 26.4], [0.0, 4.46, 25.6]], "relaxed_positions_A": [[1.9, 3.07, 7.3], [3.8, 4.12, 6.74], [0.0, 5.37, 8.68], [1.9, 1.34, 8.78], [1.9, 2.7, 10.68], [0.0, 4.05, 10.64], [3.8, 5.37, 12.55], [1.9, 1.34, 12.55], [1.9, 2.69, 14.45], [3.8, 4.03, 14.45], [0.0, 0.0, 16.35], [1.9, 1.34, 16.35], [1.9, 2.69, 18.25], [0.0, 4.03, 18.25], [3.8, 5.36, 20.17], [1.9, 1.33, 20.14], [1.9, 2.67, 22.03], [3.8, 4.02, 22.08], [3.8, 0.17, 23.85], [1.9, 1.39, 23.94], [0.0, 0.5, 43.39], [1.9, 4.58, 43.57], [1.9, 1.79, 43.57], [1.9, 3.19, 41.69], [0.0, 1.84, 41.59], [0.0, 4.53, 41.59], [0.0, 0.5, 39.65], [1.9, 4.52, 39.69], [1.9, 1.85, 39.68], [1.9, 3.19, 37.74], [0.0, 1.84, 37.74], [0.0, 4.54, 37.74], [0.0, 0.5, 35.8], [1.9, 4.52, 35.8], [1.9, 1.85, 35.8], [1.9, 3.19, 33.86], [0.0, 1.84, 33.86], [0.0, 4.54, 33.86], [0.0, 0.5, 31.92], [1.9, 4.52, 31.92], [1.9, 1.85, 31.92], [1.9, 3.18, 30.0], [0.0, 1.84, 30.02], [0.0, 4.54, 29.96], [0.0, 0.52, 28.05], [1.9, 4.52, 27.96], [1.9, 1.82, 28.16], [1.9, 3.13, 26.17], [0.0, 2.01, 26.41], [0.0, 4.55, 25.68]], "largest_force_eV_per_A": 0.037}, "run_times": ["structure search with the learned potential PET-MAD and D3 (50 atoms): 119 s on 16 vCPUs (AMD EPYC).", "r²SCAN+rVV10 potentials and edges of a bulk crystal in our DFT code, 2 runs (2 to 3 atoms): 4 to 9 s each on 16 vCPUs (AMD EPYC, Intel Xeon).", "HSE06 band edges of a bulk crystal in our DFT code, 2 runs (2 to 3 atoms): 5 to 9 s each on 16 vCPUs (Intel Xeon).", "r²SCAN+rVV10 relaxation of a slab in our DFT code, 3 runs (20 to 50 atoms): 17 to 271 s each on 16 vCPUs (AMD EPYC, Intel Xeon).", "r²SCAN+rVV10 single point of a slab in our DFT code, 3 runs (20 to 50 atoms): 11 to 41 s each on 16 vCPUs (AMD EPYC)."]}